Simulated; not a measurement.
{"title": "A molecule breaks one of a surface atom's bonds (the etchant: HF; the proton's relay: a group of the surface; the surface: amorphous Si₂N₂O with 1.7 NH₂, 3.4 OH and 3.4 NH per nm²; the site: 2; the bond: to *O (a back bond); the atom's end groups: F₂; the atom's bonds to the solid: 2; the earlier steps: 1 × HF)", "sort": "a molecule breaks one of a surface atom's bonds", "series": [{"series": "A molecule breaks one of a surface atom's bonds (the etchant: HF; the surface: amorphous Si₂N₂O with 1.7 NH₂, 3.4 OH and 3.4 NH per nm²; the site: 2; the bond: to *O (a back bond); the atom's end groups: F₂; the atom's bonds to the solid: 2; the earlier steps: 1 × HF)", "what_changes": "the proton's relay", "here": "a group of the surface"}, {"series": "A molecule breaks one of a surface atom's bonds (the etchant: HF; the proton's relay: a group of the surface; the atom's end groups: F₂; the atom's bonds to the solid: 2; the earlier steps: 1 × HF; the kind of bond: one to the solid)", "what_changes": "the surface and its site, and where an atom has unlike bonds the one that breaks", "here": "amorphous Si₂N₂O with 1.7 NH₂, 3.4 OH and 3.4 NH per nm²; site 2; (*O)₂SiF₂; bond to *O (a back bond)"}, {"series": "A molecule breaks one of a surface atom's bonds (the etchant: HF; the proton's relay: a group of the surface; the surface: amorphous Si₂N₂O with 1.7 NH₂, 3.4 OH and 3.4 NH per nm²; the site: 2; the atom's end groups at first: F; the kind of bond: one to the solid; the earlier steps' gas: HF)", "what_changes": "the number of earlier steps on that atom, and where an atom has unlike bonds the one that breaks", "here": "1, (*O)₂SiF₂, bond to *O (a back bond)"}], "method": "The structures were to be converged with r²SCAN+rVV10 on a slab, in VASP 6.6.1, after any search for them with a learned potential.", "no_result": "An earlier step's product didn't relax, or didn't hold together, in DFT. ", "run_times": ["r²SCAN+rVV10 relaxation in VASP, with the learned potential PET-MAD choosing the steps (113 atoms): 473 s on 16 vCPUs (AMD EPYC).", "r²SCAN+rVV10 single point in VASP, after a rough start in RPBE, 3 runs (113 to 115 atoms): 223 to 973 s each on 32 vCPUs (AMD EPYC, Intel Xeon).", "search for the lowest product with the learned potential PET-MAD and D3(BJ) (115 atoms): 600 s on 16 vCPUs (AMD EPYC).", "r²SCAN+rVV10 relaxation in VASP, with the learned potential PET-MAD choosing the steps, 2 runs (113 to 115 atoms): 249 to 368 s each on 32 vCPUs (AMD EPYC).", "r²SCAN+rVV10 relaxation of a molecule in VASP, with the learned potential PET-MAD choosing the steps (2 atoms): 112 s on 8 vCPUs (AMD EPYC).", "r²SCAN+rVV10 single point of a molecule in VASP, after a rough start in RPBE (2 atoms): 94 s on 8 vCPUs (AMD EPYC)."]}